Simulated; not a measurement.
{"formula": "Pt5Si", "space_group": "C2/m", "property": "electric field gradients and quadrupole couplings", "method": {"name": "r²SCAN", "program": "dft", "known_error": "These runs use's own PAW data, which differ from the ground state's."}, "notes": ["The gradients are for atoms at rest. Vzz is the tensor's principal value of largest size. A site's number counts its element's sites in the structure's order.", "Spin–orbit coupling is left out, which can move the gradients at and beside Pt. In our tests it moved some heavy elements' by next to nothing, and Bi's in Bi₂Se₃ by over half."], "caution": "Some of these results are doubtful; see the notes after them.", "values": {"sites": {"Pt1": {"Vzz_1e21_V_per_m2": -9.41, "asymmetry": 0.64, "Vzz_axis": "along b"}, "Pt2": {"Vzz_1e21_V_per_m2": -8.88, "asymmetry": 0.02, "Vzz_axis": "at 74° to its shortest bond (to Si)"}, "Pt3": {"Vzz_1e21_V_per_m2": 4.81, "asymmetry": 0.61, "Vzz_axis": "at 68° to its shortest bond (to Si)"}, "Si": {"Vzz_1e21_V_per_m2": 4.88, "asymmetry": 0.8}}}, "structure": {"cell": {"a": 9.167, "b": 3.965, "c": 5.61, "beta": 116.76}, "sites": [["Pt", "2a", 0, 0, 0], ["Pt", "4i", 0.3848, 0, 0.2189], ["Pt", "4i", 0.2902, 0, 0.6848], ["Si", "2c", 0, 0, 0.5]], "relaxed_in": "r²SCAN", "starting_structure": "a guess, made by putting other elements into a known structure and scaling its cell"}, "ground_state": {"method": "r²SCAN", "program": "dft", "energy_above_hull_meV_per_atom": 123, "magnetic_order": "none"}, "notes_on_the_results": {"notes": ["By Löwdin's projections in the DFT code, Pt1's d orbitals hold 8.99 electrons, and dxy + dx²−y² − (dxz + dyz)/2 − dz² is +0.10, with z along the axis of Vzz; Pt2's d orbitals hold 8.98 electrons, and dxy + dx²−y² − (dxz + dyz)/2 − dz² is −0.04, with z along the axis of Vzz; Pt3's d orbitals hold 8.99 electrons, and dxy + dx²−y² − (dxz + dyz)/2 − dz² is −0.05, with z along the axis of Vzz. These counts move charge from anions to cations, so they compare only between sites with like neighbours, and to about 0.03 electron. A positive imbalance makes Vzz more positive, but uneven p orbitals, which aren't counted, often outweigh it.", "The gradient at Pt1, Pt2 and Pt3 is what is left of large parts that cancel.", "At Si, a coarser mesh of k-points may change the gradient by up to a quarter, or by 0.04 × 10²¹ V/m² where it is small.", "We haven't compared a gradient at Pt1, Pt2 and Pt3 with measurement, so the known error doesn't cover it.", "Where the asymmetry is near 1, Vzz's sign and axis say little.", "The remaining notes are on the crystal's structure and ground state.", "The crystal's relaxation moved far from the starting structure."]}, "run_times": {"this_property": ["r²SCAN single point with electric field gradients (6 atoms, 4,500 k-points): 52 s on 16 vCPUs (Intel Xeon).", "r²SCAN single point with electric field gradients on a coarser k-mesh as a check (6 atoms, 2,160 k-points): 1.8 min on 4 vCPUs (Intel Xeon).", "r²SCAN single point (6 atoms, 972 k-points): 31 s on 4 vCPUs (AMD EPYC).", "Together these used 23 vCPU-minutes."]}}